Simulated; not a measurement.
{"series": "Pairs of an interstitial H with a defect on a site of Hf in polar Hf0.5Zr0.5O2 with its cations ordered, at the charge -3", "what_changes": "the partner", "about": "These values are gathered from the members' own records, and the series may have further members that aren't given here. A pair of members is compared in the methods that have both. The methods disagree on it if two put it in opposite orders, each by more than any stated margin, and it's otherwise too close to tell if one is within that margin. Signs are counted likewise. A percentage is null where the mean size is within the margin. Agreement between methods doesn't show that they're right.", "quantities": [{"quantity": "the relaxation volume with the Fermi level tied to the valence band's edge, in Å³", "methods_and_checks": ["Plane-wave PAW DFT, from supercells' stresses, with each method on its own lattice. Against measurements, and as a share of their mean size, HSE06 missed the volumes of 12 dopants in Si, Ge, GaAs and diamond by 20% on average, the pressure shifts of 16 levels in Si, Ge, GaAs and InP by 19%, and the traceless dipoles of 6 defects in Si and diamond by 26%, with every clear sign right. Most of those levels' shifts are largely the band's own. No other host was checked, and so no oxide or nitride."], "members": [{"member": "Mg on a site of Hf", "note": "In the search this pair lay above its separated parts at every Fermi level, so it isn't bound, and would last only while they can't move.", "HSE06": 6.2, "DD-r²SCAN": 6.4, "r²SCAN": 6.4}, {"member": "Sr on a site of Hf", "HSE06": 17.1, "DD-r²SCAN": 17.3, "r²SCAN": 17.5}, {"member": "a vacancy of Hf", "HSE06": 7.1, "DD-r²SCAN": 7.0, "r²SCAN": 6.8}], "agreement": {"margin": 0.7, "all methods": {"on_each_member's_sign": {"agree": 3, "disagree": 0}, "on_each_pair's_order": {"agree": 2, "disagree": 0, "too_close_to_tell": 1}}, "DD-r²SCAN against HSE06": {"on_each_member's_sign": {"agree": 3, "disagree": 0}, "on_each_pair's_order": {"agree": 2, "disagree": 0, "too_close_to_tell": 1}, "mean_difference": 0.1, "mean_absolute_difference_as_percent_of_the_mean_size": 1.6, "mean_absolute_difference_in_changes_between_members_as_percent_of_their_mean_size": 2.8}, "r²SCAN against HSE06": {"on_each_member's_sign": {"agree": 3, "disagree": 0}, "on_each_pair's_order": {"agree": 2, "disagree": 0, "too_close_to_tell": 1}, "mean_difference": 0.1, "mean_absolute_difference_as_percent_of_the_mean_size": 3.0, "mean_absolute_difference_in_changes_between_members_as_percent_of_their_mean_size": 6.4}}}]}